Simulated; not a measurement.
{"formula": "ScRh6SiAs3", "space_group": "P-6m2", "property": "plasma frequency and Fermi velocity", "method": {"name": "r²SCAN", "program": "The DFT code and BoltzTraP2 26.3.1", "known_error": "In our tests on 28 metals, its plasma frequencies missed the measured ones by 13% in the median and were mostly too high, most of all in the magnets Fe and FeSn, at 1.7 and 2.6 times the measured."}, "notes": ["BoltzTraP2 interpolated the bands from 666 irreducible k-points. The sums over the Fermi surface are at 300 K, without spin–orbit coupling. The plasma frequency is Drude's, unscreened. All electrons are taken to have one mean free path λ, which isn't calculated. Correlations that make electrons heavier are left out."], "structure": {"cell": {"a": 7.146, "c": 3.7}, "sites": [["Sc", "1a", 0, 0, 0], ["Rh", "3j", 0.5322, 0.4678, 0], ["Rh", "3k", 0.1988, 0.8012, 0.5], ["Si", "1c", "1/3", "2/3", 0], ["As", "3k", 0.8125, 0.1875, 0.5]], "relaxed_in": "r²SCAN", "starting_structure": "a guess, made by putting other elements into another crystal's structure, and relaxing or resizing it with learned potentials"}, "values": {"plasma_frequency_eV": 2.94, "rms_fermi_velocity_1e5_m_per_s": 3.11, "resistivity_times_mean_free_path_1e-16_ohm_m2": 18.7, "lowest_plasma_frequency_eV": 2.75, "highest_plasma_frequency_eV": 3.03, "resistivity_times_mean_free_path_along_best_axis_1e-16_ohm_m2": 17.8, "resistivity_times_mean_free_path_along_worst_axis_1e-16_ohm_m2": 20.8}, "ground_state": {"method": "r²SCAN", "program": "dft", "energy_above_hull_meV_per_atom": 0, "magnetic_order": "none"}, "notes_on_the_results": {"notes": ["The plasma frequency is 3.03 eV in the ab plane and 2.75 along c, with a root mean square of 2.94. On their own k-mesh, these sums have 0.51 states per eV and atom at the Fermi level.", "The resistivity times λ is 17.8 × 10⁻¹⁶ Ω m² in the ab plane and 20.8 along c, with a harmonic mean of 18.7."]}, "run_times": {"this_property": ["r²SCAN single point with band energies (11 atoms, 396 k-points, bands at 56 k-points): 27 s on 4 vCPUs (AMD EPYC).", "r²SCAN single point with band energies, 6 runs (11 atoms, 396 k-points): from 14 s (bands at 120 k-points) to 31 s (bands at 320 k-points) on 16 vCPUs (AMD EPYC), summing to 2.4 min.", "BoltzTraP2, band interpolation and Boltzmann transport, 4 runs (11 atoms, 4 bands): from 5 s (56 irreducible k-points) to 10 s (666 irreducible k-points) on 4 vCPUs (AMD EPYC), summing to 25 s.", "Together these used 42 vCPU-minutes."]}}